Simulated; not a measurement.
{"title": "Diffusion of Ir through ordered Ta₄N₃, as an interstitial", "series": ["Guests in ordered Ta₄N₃, between the sites", "Ir in conducting nitrides, between the sites"], "method": "Plane-wave PAW DFT in our DFT code, in a neutral periodic cell of the ideal crystal, of fixed size, at 0 K, with no zero-point energy or spin–orbit coupling. The learned potentials PET-MAD-S 1.6 and PET-OMat-S 1.0 proposed starting structures, and give none of the values. r²SCAN relaxed them with quicker settings: a 2×2×2 k-mesh, a smearing of 0.2 eV, coarser grids, larger cores for a host's late metals, and plane waves that fade out around 390 eV. r²SCAN's energies are single points at those structures, on a 6×6×6 mesh (interpolated from a coarser one) with that cutoff at 570 eV and a search for lower electronic and magnetic states, and are extrapolated from a smearing of 0.1 eV to none. PBEsol, RPBE and optB86b-vdW gave single points on the coarse mesh, with spin only where r²SCAN has moments and with those structures stretched to each one's own lattice, and take r²SCAN's correction for the mesh. Tantalum has 13 valence electrons.", "search": "As the barrier was high, each potential first led a narrow search of its own. Since a low form had been set aside, a wider search let a displaced atom go about 6.1 Å from the guest, in place of 4.7. That one is kept, and with the quicker settings its highest saddle lay 0.72 eV lower in r²SCAN. In it the potential found 34 forms and tried 159 paths between them. Over all the searches, r²SCAN made 84 relaxations, screened the saddles that could matter by single points, and made 41 climbing-image elastic bands, from bent starts. No saddle's vibrations were calculated. The search lets the guest push out a host atom that stays near, but adds no other defect to the ideal crystal. This is diffusion through the perfect lattice, while in a real film grain boundaries are often much faster.", "definitions": "The migration barrier is the highest saddle of the lowest path found on which the guest can travel without end, over the defect's lowest form. The highest saddle over the guest's own element is the solution energy plus the barrier. The guest comes from face-centred cubic Ir. A relaxation volume is by how much the defect would swell the crystal at a fixed shape (which the bulk modulus also assumes), and directions are on the conventional cell's three axes.", "known_errors": "Interstitials' barriers in compounds haven't been checked against measurements. In tests, a final mesh 1.6 times as dense moved 9 barriers by 0.01 eV on average (0.4% of their size, and 0.03 eV at most), and 21 vacancies' formation energies by 0.03 eV on average (1.4% of their size, and 0.13 eV at most). Cells of twice the size moved 14 barriers by 0.09 eV on average (3.0% of their size, and 0.39 eV at most), and 12 vacancies' formation energies by 0.07 eV on average (2.3% of their size, and 0.29 eV at most). VASP in our DFT code's place moved 7 barriers by 0.01 eV on average (0.3% of their size, and 0.02 eV at most), and 4 vacancies' formation energies by 0.01 eV on average (0.3% of their size, and 0.02 eV at most). The search can miss a lower path or form. Of 53 routes that a test searched again, twice as hard and with other potentials, 4 ended with a saddle or a resting form over 0.1 eV lower, and 2 with one that much higher, by up to 23% of the barrier. ", "host": {"name": "ordered Ta₄N₃", "structure": "Nb₄N₃ type, which is rock salt with ordered vacancies on a quarter of the nitrogen sites", "space_group": "I4/mmm (139)", "r²SCAN lattice constants, Å": [4.381, 4.381, 8.578], "r²SCAN bulk modulus, GPa": 324, "supercell": "112 sites, at least 12.26 Å from their images", "formation energy, eV per atom": {"r²SCAN": -1.06, "PBEsol": -1.1, "RPBE": -0.75, "optB86b-vdW": -1.09}, "r²SCAN mean Bader charges, e": {"Ta": 1.41, "N": -1.89}}, "values": {"migration barrier, eV": {"r²SCAN": 3.09, "PBEsol": 3.46, "RPBE": 3.07, "optB86b-vdW": 3.33}, "solution energy, eV": {"r²SCAN": 5.28, "PBEsol": 5.27, "RPBE": 5.0, "optB86b-vdW": 5.05}, "highest saddle over the guest's own element, eV": {"r²SCAN": 8.37, "PBEsol": 8.72, "RPBE": 8.07, "optB86b-vdW": 8.39}, "directions": "That barrier is for travel within the (0 0 1) plane or any equivalent.", "migration barrier in all three dimensions (an upper bound), eV": {"r²SCAN": 4.75, "PBEsol": 5.18, "RPBE": 4.52, "optB86b-vdW": 5.05}, "agreement": "r²SCAN, PBEsol, RPBE and optB86b-vdW put the migration barrier from 3.07 to 3.46 eV, a spread of 13% of r²SCAN's value."}, "rates": {"about": "Each is log₁₀ of a rate in s⁻¹, as ν exp(−E/kT) with that functional's energy. ν is 2.9 THz, the frequency in a sine-shaped well of the limiting hop's r²SCAN height, length and mass. That leaves out the entropy and the number of equivalent hops, which can add two or more decades, and an error of 0.1 eV is 0.75 decades at 400 °C.", "one interstitial's passages over the highest saddle": {"100 °C": {"r²SCAN": -29.3, "PBEsol": -34.3, "RPBE": -29.0, "optB86b-vdW": -32.5}, "400 °C": {"r²SCAN": -10.7, "PBEsol": -13.4, "RPBE": -10.5, "optB86b-vdW": -12.5}, "800 °C": {"r²SCAN": -2.1, "PBEsol": -3.8, "RPBE": -2.0, "optB86b-vdW": -3.2}}}, "the lowest form, in r²SCAN": {"form": "The guest lies off the sites, 1.99 Å from the nearest.", "guest's nearest atoms' distances, Å": {"Ta": [2.34, 2.34, 2.47, 2.47, 2.47, 2.47]}, "guest's Bader charge, e": -1.58, "guest's Bader volume, Å³": 18.0, "guest's moment, μB": 0.0, "relaxation volume, Å³": 18.2, "atoms around the guest (x y z from it, Å)": "Ta 0.00 0.00 -2.34; Ta 0.00 0.00 2.34; Ta -2.47 0.00 0.00; Ta 0.00 2.47 0.00; Ta 2.47 0.00 0.00; Ta 0.00 -2.47 0.00; N 0.00 -2.22 -2.15; N -2.22 0.00 -2.15; N 2.22 0.00 -2.15; N 0.00 2.22 -2.15; N -2.22 0.00 2.15; N 0.00 2.22 2.15; N 2.22 0.00 2.15; N 0.00 -2.22 2.15; N 2.20 2.20 0.00; N 2.20 -2.20 0.00; N -2.20 -2.20 0.00; N -2.20 2.20 0.00"}, "the highest saddle, in r²SCAN": {"on a hop in which": "the guest moves 2.71 Å", "guest's nearest atoms' distances, Å": {"Ta": [2.29, 2.29, 2.5, 2.56], "N": [2.38, 2.44]}, "guest's Bader charge, e": -1.26, "guest's Bader volume, Å³": 18.4, "guest's moment, μB": 0.0, "relaxation volume, Å³": 23.1, "atoms around the guest (x y z from it, Å)": "Ta 1.63 0.68 1.45; Ta -1.54 0.86 -1.45; N -1.14 -1.80 -1.07; N 1.13 -1.77 1.24; Ta 1.22 -1.86 -1.14; Ta -1.16 -1.96 1.16; Ta 1.07 2.57 -1.09; Ta -1.07 2.61 1.10; N 1.16 2.73 1.19; N -1.14 2.84 -1.05; Ta 1.07 0.53 -3.03; Ta -1.07 0.47 3.07; Ta 3.18 0.46 -0.96; Ta -3.26 0.48 1.13"}, "path": {"about": "Energies here are r²SCAN's with the quicker settings, over form A, which is the lowest with the final ones. These hops can be repeated without end, and each round advances the guest by 4.38 Å along [1 0 0] on average.", "forms": {"A": {"energy, eV": 0.0, "form": "The guest lies off the sites, 1.99 Å from the nearest."}, "B": {"energy, eV": 2.68, "form": "The guest lies off the sites, 1.82 Å from the nearest. Empty or shared site: N (2.8 Å from the guest). An atom of N (3.3 Å from the guest) lies off the sites, 1.89 Å from an atom of Ta."}, "C": {"energy, eV": 0.81, "form": "The guest lies off the sites, 1.82 Å from the nearest. Empty or shared site: N (2.8 Å from the guest). An atom of N (5.0 Å from the guest) lies off the sites, 2.16 Å from an atom of Ta."}, "D": {"energy, eV": 1.67, "form": "The guest is on a site of N, 0.09 Å from its centre. An atom of N (3.1 Å from the guest) lies off the sites, 2.12 Å from an atom of Ta."}}, "hops": [{"from": "A", "to": "B", "in which": "an atom of N moves 1.74 Å", "top, eV": 3.04}, {"from": "B", "to": "C", "in which": "an atom of N moves 1.83 Å", "top, eV": 3.12}, {"from": "C", "to": "D", "in which": "the guest moves 2.71 Å", "top, eV": 3.19}, {"from": "D", "to": "C", "in which": "the guest moves 2.71 Å", "top, eV": 3.19}, {"from": "C", "to": "B", "in which": "an atom of N moves 1.83 Å", "top, eV": 3.12}, {"from": "B", "to": "A", "in which": "an atom of N moves 1.74 Å", "top, eV": 3.04}]}, "notes_on_the_results": {"doubts": ["In r²SCAN this ideal crystal would gain by forming vacancies at any chemical potentials, so a real one probably differs from it, and nothing is given for an equilibrium."]}, "run_times": ["r²SCAN relaxation of the perfect supercell, in our DFT code (112 atoms): 73 s on 16 vCPUs (AMD EPYC).", "r²SCAN single points at the full cutoff, on the fine mesh with a search for lower electronic states, and on the coarse mesh, in our DFT code, 6 runs (112 to 113 atoms): 48 to 60 s each on one H100.", "single points in PBEsol, RPBE, optB86b-vdW, in our DFT code, 2 runs (112 to 113 atoms): 16 to 38 s each on one H100.", "relaxations of a reference crystal or molecule in each functional, in our DFT code, 8 runs (1 to 7 atoms): 7 to 166 s each on 8 vCPUs (AMD EPYC).", "a search for forms and paths with the learned potential PET-MAD-S 1.6, which only proposes structures, 2 runs (113 atoms): 2,195 to 2,316 s each on 8 vCPUs (Intel Xeon).", "a stretch of the search for the lowest path, which is many r²SCAN relaxations and elastic bands, in our DFT code, 3 runs (113 atoms): 393 to 712 s each on one H100.", "a search for forms and paths with the learned potential PET-OMat-S 1.0, which only proposes structures (113 atoms): 3,464 s on 8 vCPUs (Intel Xeon)."]}